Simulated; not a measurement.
{"material": "amorphous As₄₁Ge₁₄Se₄₅", "family": "chalcogenide glasses", "design": {"Ge": 14, "As": 41, "Sb": 0, "Si": 0, "Ga": 0, "chalcogens": {"Se": 100}}, "nominal_atomic_percent": {"As": 41, "Ge": 14, "Se": 45.0}, "method": "One small cell of this glass, which a learned potential quenched from the melt. r²SCAN-D3 in the DFT code relaxed the atoms without spin, in a cell whose volume the potential had set, and HSE06 was run on the result. A gap lies between a cell's highest filled and lowest empty levels at Γ. The gap without tail states leaves about four orbitals per hundred atoms out of each band. The formation energy is from the elements' crystals, with no correction. The quench is many orders of magnitude faster than any real melt's, and the glass has no hydrogen or pores, so a deposited film may be denser or lighter. This composition may crystallise or unmix when it is really melted. In tests r²SCAN-D3 lowered the potential's resting cells by 20 to 75 meV/atom, so the potential's structures are approximate.", "check_against_measurements": "None of these values has been checked against measurements.", "atoms_in_the_cell": {"As": 32, "Ge": 11, "Se": 35}, "shows_crystalline_order": false, "formation_energy_ev_per_atom": -0.043, "r2scan_gap_ev": 0.825, "r2scan_gap_without_tail_states_ev": 1.486, "hse06_gap_ev": 1.133, "hse06_gap_without_tail_states_ev": 1.947, "relaxation": {"converged": true, "steps": 17, "energy_change_ev": -1.987, "largest_force_left_ev_per_angstrom": 0.052}, "structure_from_the_learned_potential": {"cubic_cell_side_angstrom": 13.229, "positions_angstrom": {"As": [[10.306, 3.423, 3.647], [12.37, 0.181, 2.212], [7.784, 2.063, 11.992], [5.399, 3.623, 9.924], [11.527, 7.337, 9.804], [5.62, 1.687, 1.658], [5.968, 10.571, 11.449], [9.506, 9.59, 12.362], [8.221, 2.423, 5.723], [11.796, 9.603, 6.571], [9.999, 4.007, 9.509], [10.501, 7.621, 0.26], [4.463, 1.339, 9.464], [4.6, 1.425, 12.593], [2.562, 2.562, 8.533], [3.695, 4.802, 8.468], [12.328, 4.98, 9.678], [12.678, 3.605, 2.94], [10.685, 2.199, 5.759], [7.95, 1.028, 7.742], [7.243, 12.208, 1.26], [1.553, 13.182, 11.106], [12.537, 7.425, 12.05], [0.74, 2.148, 10.152], [2.359, 7.569, 0.459], [13.025, 9.541, 8.818], [12.343, 12.782, 11.709], [4.72, 12.041, 6.25], [7.222, 8.782, 12.705], [8.373, 9.976, 1.303], [8.682, 13.037, 12.626], [9.193, 6.303, 10.241]], "Ge": [[1.505, 0.88, 7.096], [5.786, 7.879, 7.862], [5.513, 0.931, 7.295], [10.435, 13.049, 5.221], [7.089, 8.09, 4.999], [9.856, 5.405, 5.064], [3.713, 7.76, 10.177], [3.561, 1.738, 4.363], [3.092, 7.509, 5.524], [3.914, 8.243, 3.231], [0.02, 6.503, 4.673]], "Se": [[7.534, 3.002, 0.987], [8.595, 12.262, 6.535], [11.644, 10.959, 10.097], [2.221, 5.928, 10.004], [12.091, 2.251, 0.957], [4.354, 6.648, 1.496], [2.095, 5.376, 4.904], [7.695, 12.077, 10.67], [0.373, 8.837, 5.109], [5.982, 6.978, 10.059], [4.925, 2.842, 5.988], [11.789, 5.775, 6.404], [3.911, 3.159, 2.478], [2.506, 11.975, 7.295], [7.63, 9.097, 7.095], [2.182, 9.373, 2.052], [10.073, 12.918, 2.864], [12.519, 5.975, 2.433], [5.909, 9.581, 3.565], [12.391, 11.821, 5.825], [1.24, 1.598, 4.881], [10.106, 2.675, 11.477], [3.124, 9.129, 11.998], [9.067, 7.32, 3.881], [5.472, 6.426, 5.889], [12.52, 11.61, 0.536], [5.158, 11.612, 0.242], [4.299, 12.745, 3.966], [9.058, 5.916, 12.596], [4.361, 3.796, 12.078], [2.288, 0.943, 13.171], [8.237, 4.641, 6.66], [12.682, 5.034, 12.079], [12.707, 1.133, 8.351], [3.757, 9.106, 8.191]]}}, "structure_relaxed_by_dft": {"cubic_cell_side_angstrom": 13.229, "positions_angstrom": {"As": [[10.278, 3.345, 3.493], [12.736, 0.038, 2.166], [7.61, 2.172, 12.474], [5.436, 3.532, 10.141], [11.141, 7.173, 9.797], [5.327, 1.779, 1.871], [6.203, 10.739, 11.445], [9.743, 10.033, 12.44], [8.221, 2.404, 5.716], [11.897, 9.703, 6.703], [9.449, 4.175, 10.091], [10.984, 8.145, 0.279], [4.731, 1.162, 9.517], [4.573, 1.238, 12.741], [2.761, 2.344, 8.742], [3.743, 4.597, 8.517], [11.886, 4.759, 9.827], [12.671, 3.64, 3.002], [10.69, 2.145, 5.62], [7.964, 0.651, 7.442], [7.288, 12.143, 1.431], [1.851, 13.099, 11.161], [12.628, 7.478, 11.732], [1.101, 2.153, 10.541], [2.524, 7.58, 0.064], [0.282, 9.577, 8.563], [12.638, 12.68, 11.468], [4.429, 12.041, 6.256], [7.545, 8.927, 12.514], [8.447, 9.952, 1.29], [8.71, 13.207, 12.976], [8.994, 6.506, 10.923]], "Ge": [[1.317, 0.93, 7.328], [5.68, 7.78, 7.695], [5.506, 0.843, 7.21], [10.384, 13.03, 4.971], [7.092, 7.996, 4.88], [9.819, 5.301, 4.986], [3.482, 7.718, 9.908], [3.265, 1.812, 4.475], [3.304, 7.7, 5.02], [4.313, 7.905, 2.697], [13.185, 6.727, 4.585]], "Se": [[7.036, 3.36, 1.292], [8.132, 12.391, 5.548], [12.181, 10.454, 10.298], [2.186, 5.733, 9.984], [12.278, 2.183, 1.044], [4.758, 6.8, 0.586], [1.997, 5.665, 5.141], [7.735, 12.482, 10.884], [0.14, 9.1, 4.813], [5.769, 6.963, 9.928], [5.026, 2.71, 5.813], [11.722, 5.915, 6.271], [3.391, 3.127, 2.528], [2.291, 12.004, 7.479], [7.696, 8.842, 7.031], [2.422, 9.179, 1.865], [10.524, 12.422, 2.702], [12.497, 5.995, 2.345], [6.005, 9.56, 3.511], [12.123, 12.09, 6.282], [1.012, 2.05, 5.277], [9.833, 2.979, 12.098], [2.924, 9.263, 11.572], [8.872, 7.069, 3.652], [5.402, 6.375, 5.665], [12.849, 11.601, 0.401], [5.299, 11.559, 0.265], [3.83, 12.756, 4.085], [9.524, 6.289, 0.018], [3.889, 3.483, 11.989], [2.399, 0.511, 0.197], [8.38, 4.6, 6.767], [12.685, 5.067, 12.109], [12.751, 1.235, 8.859], [3.538, 8.899, 7.829]]}}, "run_times": ["a learned potential's quench at 0.5 K/ps in LAMMPS, 4 melts to a run, 4 runs (400 atoms): 6,891 to 6,949 s each on 4 vCPUs (AMD EPYC).", "a learned potential's quench of 6 small cells in LAMMPS (78 atoms): 164 s on 4 vCPUs (AMD EPYC).", "r²SCAN-D3 relaxation, 6 runs (78 to 79 atoms): 145 to 352 s each on 16 vCPUs (AMD EPYC, Intel Xeon).", "r²SCAN-D3 single point, 6 runs (78 to 79 atoms): 10 to 34 s each on 16 vCPUs (AMD EPYC, Intel Xeon).", "HSE06 single point, 6 runs (78 to 79 atoms): 29 to 44 s each on 16 vCPUs (AMD EPYC)."]}